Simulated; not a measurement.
{"formula": "Lu3Y13O24", "space_group": "C2", "property": "orbital make-up of the electronic states", "method": {"name": "r²SCAN, with Löwdin's projections of the states", "program": "our DFT code", "known_error": "In our tests on 61 crystals, our DFT code and VASP agreed within 0.05 eV on a centre and 1 point on a share nine times in ten, but another choice of orbitals often changes a share by 10 to 60% of itself, and typically moves a centre by 0.1 eV, or by 0.3 for an early metal's d and 0.7 for a metal's p."}, "notes": ["Our DFT code projects the states on free atoms' orbitals, made orthogonal by Löwdin's method, and our own script averages over energy, so counts and shares are approximate.", "A shell's centre is the mean energy of the middle 80% of its filled states, over all its element's atoms, and its marks are the means around their 10% and 90% points. Its count includes its share of the bonds, so a formally empty shell has one too.", "What a shell has below the lowest energy that is counted, as in the 2s bands of N, O and F, is left out, so its count can be short.", "Energies are from the valence-band top, and states are counted down to −12 eV. A shell may have gaps between its marks, so its centre is a mean and needn't be a level. Weight in a distant band can pull a mark far out, and the centre too.", "The shares of the highest filled and the lowest empty state are means over any states that are degenerate with them. Those within 0.3 eV can differ, since a flatter band nearby can outweigh that state.", "The d shells of Lu and Y are wide enough to take in part of the neighbours' states, so their weight in the filled states can be too high.", "r²SCAN puts Lu's filled 4f levels too high, so their centre is too shallow, and their share of the highest filled states can be too high.", "These states are calculated without spin–orbit coupling, which would split Lu 4f.", "The remaining notes are on the crystal's structure and ground state.", "The gap in r²SCAN is typically 20 to 30% too narrow, by our tests."], "caution": "Some of these results are doubtful; see the notes after them.", "structure": {"cell": {"a": 14.93, "b": 10.558, "c": 10.562, "beta": 134.95}, "sites": [["Lu", "2a", 0, 0, 0], ["Lu", "4c", 0.2496, 0.0335, 0.5321], ["Y", "2a", 0, 0.502, 0], ["Y", "2b", 0, 0.0647, 0.5], ["Y", "2b", 0, 0.5656, 0.5], ["Y", "4c", 0.0315, 0.2825, 0.7822], ["Y", "4c", 0.033, 0.7838, 0.2826], ["Y", "4c", 0.2493, 0.0328, 0.0323], ["Y", "4c", 0.2483, 0.2821, 0.2506], ["Y", "4c", 0.2503, 0.784, 0.2519], ["O", "4c", 0.1067, 0.1515, 0.0104], ["O", "4c", 0.1088, 0.4128, 0.7073], ["O", "4c", 0.1105, 0.6533, 0.2095], ["O", "4c", 0.1107, 0.9132, 0.5118], ["O", "4c", 0.1187, 0.8817, 0.9805], ["O", "4c", 0.1209, 0.6857, 0.7612], ["O", "4c", 0.1217, 0.1824, 0.4787], ["O", "4c", 0.1215, 0.3848, 0.2653], ["O", "4c", 0.1516, 0.1425, 0.7814], ["O", "4c", 0.151, 0.9285, 0.2814], ["O", "4c", 0.1516, 0.4231, 0.0222], ["O", "4c", 0.1528, 0.6403, 0.5207]], "relaxed_in": "r²SCAN", "starting_structure": "a guess, made by putting other elements into another crystal's structure, and relaxing or resizing it with learned potentials"}, "values": {"filled_shells": {"Lu 5d": {"electrons_per_atom": 1.2, "centre_eV": -2.11, "lower_mark_eV": -2.9, "upper_mark_eV": -1.0}, "Lu 4f": {"electrons_per_atom": 14.0, "centre_eV": -1.37, "lower_mark_eV": -1.8, "upper_mark_eV": -0.7}, "Y 4d": {"electrons_per_atom": 1.2, "centre_eV": -2.11, "lower_mark_eV": -3.0, "upper_mark_eV": -0.9}, "O 2p": {"electrons_per_atom": 4.9, "centre_eV": -1.56, "lower_mark_eV": -2.7, "upper_mark_eV": -0.4}}, "shares_within_0.3_eV_of_the_valence_band_top_percent": {"O 2p": 82, "Lu 4f": 13, "Y 4d": 2, "the rest": 2}, "shares_within_0.3_eV_of_the_conduction_band_bottom_percent": {"Y 4d": 22, "O 2p": 9, "Lu 5d": 2, "the rest": 67}, "shares_of_the_highest_filled_state_percent": {"O 2p": 84, "Lu 4f": 13, "Y 4d": 1, "the rest": 2}, "shares_of_the_lowest_empty_state_percent": {"Y 4d": 19, "O 2p": 6, "Lu 5d": 1, "the rest": 74}}, "ground_state": {"method": "r²SCAN", "program": "our DFT code", "energy_above_hull_meV_per_atom": 2, "magnetic_order": "none"}, "notes_on_the_results": {"notes": ["The rest of the states lies in shells that aren't named, such as most elements' outer s, or in no orbital, as between the atoms. At the conduction-band bottom it is so large that the named shells are a poor description. Most metals' empty p shells aren't projected on, so their neighbours' counts and shares take in part of that weight."]}, "run_times": {"this_property": ["Our DFT code, r²SCAN single point with density of states (40 atoms, 4×4×4 k-mesh, 8×8×8 k-mesh for the density of states): 6.2 min on 16 vCPUs (AMD EPYC)."]}}